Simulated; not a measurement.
{"formula": "BaN", "space_group": "C2/m", "property": "phonon spectrum", "method": {"name": "harmonic phonons by finite displacements in r²SCAN+rVV10", "program": "The DFT code for the forces and phonopy 4.13 for the dynamical matrices, with our own scripts for the force constants, their interpolation and the sums", "known_error": "In our tests of r²SCAN on magnetic insulators, mostly with a U, the highest optical frequency at Γ, without any longitudinal shift, was typically 1% from the measured one and at worst 35% (17 crystals), and the entropy, which lacks the spins' part, up to 22% too low (4). Those tests had phonopy's usual interpolation, and not this one, which hasn't been tested against measurement. It's least sure for the softest sound waves, which it can make too stiff or too soft, and so for the displacements, above all in layers, chains or molecules."}, "notes": ["The force constants are from frozen waves at 8 distinct wavevectors, on a superlattice that is at least 7 Å across. One further wave was calculated apart, and the interpolation doesn't use it.", "Its magnetic state has less symmetry than its space group, as has any distortion that comes with it, which can split modes, and where it makes two kinds of one named point, the softer is listed.", "On a superlattice under 10 Å across the displacements may be off by 5% or more, since it has few of the long waves on which they rest.", "The sums over the modes are given whether or not the crystal survives to each temperature, and leave out anharmonicity, thermal expansion and the spins' part.", "An instability between the calculated wavevectors could be missed, as could a weak one to a uniform strain.", "The Debye temperature is that of a Debye spectrum with the same mean frequency, and can lie far from the usual one, which rests on the sound waves.", "Wavevectors q are in the reciprocal axes of the conventional cell.", "The remaining notes are on the crystal's structure and ground state.", "r²SCAN+rVV10 can choose the wrong magnetic order, or give one to a crystal that really has none."], "caution": "Some of these results are doubtful; see the notes after them.", "structure": {"cell": {"a": 14.244, "b": 3.953, "c": 6.813, "beta": 91.01}, "sites": [["Ba", "4i", 0.1443, 0, 0.4104], ["Ba", "4i", 0.3577, 0, 0.0912], ["N", "4i", 0.238, 0, 0.7521], ["N", "4i", 0.4846, 0, 0.4151]], "relaxed_in": "r²SCAN+rVV10", "starting_structure": "a guess, made by putting other elements into another crystal's structure, and relaxing or resizing it with learned potentials"}, "values": {"has_imaginary_modes": false, "highest_frequency_cm-1": 1494, "optical_frequencies_at_gamma_cm-1": [63, 66, 71, 77, 84, 92, 129, 134, 142, 178, 187, 188, 204, 211, 226, 230, 303, 318, 375, 389, 1494], "frequencies_at_zone_boundary_cm-1": {"q = (0, 0, 1/2)": [24, 40, 45, 55, 68, 72, 81, 93, 102, 108, 130, 138, 176, 178, 190, 202, 223, 284, 304, 318, 321, 357, 375, 1489], "q = (1, 0, 0)": [34, 37, 60, 61, 65, 69, 74, 76, 85, 122, 134, 140, 176, 181, 185, 207, 216, 224, 288, 305, 318, 374, 420, 1491], "q = (1, 0, 1/2)": [42, 44, 62, 65, 67, 73, 74, 81, 94, 114, 128, 131, 176, 178, 188, 204, 210, 300, 304, 319, 330, 350, 366, 1487], "q = (1/2, 1/2, 1/2)": [58, 63, 65, 79, 81, 84, 88, 91, 126, 126, 130, 136, 176, 195, 197, 198, 211, 212, 246, 291, 293, 370, 377, 1454], "q = (1/2, 1/2, 0)": [59, 72, 79, 82, 83, 89, 104, 107, 114, 118, 118, 128, 178, 188, 199, 200, 233, 266, 282, 291, 295, 341, 345, 1452]}, "dispersion_cm-1": {"(ζ, 0, 0)": {"ζ = 0": [0, 0, 0, 63, 66, 71, 77, 84, 92, 129, 134, 142, 178, 187, 188, 204, 211, 226, 230, 303, 318, 375, 389, 1494], "ζ = 1/4*": [12, 13, 23, 62, 67, 70, 77, 83, 90, 128, 134, 142, 178, 187, 188, 204, 212, 227, 237, 304, 318, 374, 394, 1493], "ζ = 1/2*": [23, 24, 43, 61, 67, 69, 77, 80, 88, 127, 133, 141, 177, 185, 188, 204, 214, 226, 259, 304, 318, 374, 405, 1492], "ζ = 3/4*": [32, 33, 58, 60, 63, 69, 75, 77, 86, 124, 133, 140, 176, 182, 186, 206, 215, 224, 280, 305, 318, 374, 416, 1491], "ζ = 1": [34, 37, 60, 61, 65, 69, 74, 76, 85, 122, 134, 140, 176, 181, 185, 207, 216, 224, 288, 305, 318, 374, 420, 1491]}, "(0, ζ, 0)": {"ζ = 0": [0, 0, 0, 63, 66, 71, 77, 84, 92, 129, 134, 142, 178, 187, 188, 204, 211, 226, 230, 303, 318, 375, 389, 1494], "ζ = 1/4*": [40, 42, 65, 77, 82, 85, 89, 93, 107, 122, 126, 126, 184, 192, 213, 225, 234, 267, 273, 299, 305, 327, 341, 1473], "ζ = 1/2*": [64, 68, 79, 81, 82, 90, 104, 107, 111, 120, 122, 125, 179, 188, 198, 202, 232, 274, 275, 291, 294, 341, 345, 1452], "ζ = 3/4*": [51, 54, 60, 68, 80, 80, 90, 96, 111, 117, 128, 129, 180, 191, 216, 221, 251, 270, 280, 301, 305, 326, 350, 1471], "ζ = 1": [34, 37, 60, 61, 65, 69, 74, 76, 85, 122, 134, 140, 176, 181, 185, 207, 216, 224, 288, 305, 318, 374, 420, 1491]}, "(0, 0, ζ)": {"ζ = 0": [0, 0, 0, 63, 66, 71, 77, 84, 92, 129, 134, 142, 178, 187, 188, 204, 211, 226, 230, 303, 318, 375, 389, 1494], "ζ = 1/8*": [10, 12, 22, 61, 68, 72, 74, 84, 95, 126, 133, 142, 178, 185, 188, 204, 221, 226, 245, 303, 318, 375, 386, 1493], "ζ = 1/4*": [18, 23, 43, 57, 65, 70, 81, 83, 100, 121, 130, 141, 177, 182, 189, 203, 225, 244, 281, 303, 318, 368, 384, 1491], "ζ = 3/8*": [23, 33, 51, 55, 63, 71, 82, 89, 101, 113, 129, 139, 176, 179, 189, 202, 224, 269, 303, 315, 318, 355, 381, 1490], "ζ = 1/2": [24, 40, 45, 55, 68, 72, 81, 93, 102, 108, 130, 138, 176, 178, 190, 202, 223, 284, 304, 318, 321, 357, 375, 1489]}}, "density_of_states": {"bin_width_cm-1": 100, "percent_of_modes": [33, 27, 23, 13, 0, 0, 0, 0, 0, 0, 0, 0, 0, 0, 4]}, "mean_frequency_cm-1": 224, "mean_frequency_by_element_cm-1": {"Ba": 94, "N": 355}, "debye_temperature_of_the_mean_frequency_K": 431, "widest_gap_cm-1": 1032, "branch_groups": [{"branches": 12, "range_cm-1": [0, 142], "kinetic_energy_percent": {"Ba": 96}}, {"branches": 11, "range_cm-1": [175, 420], "kinetic_energy_percent": {"N": 96}}, {"branches": 1, "range_cm-1": [1452, 1494], "kinetic_energy_percent": {"N": 100}}], "zero_point_energy_meV_per_atom": 41.7, "vibrational_free_energy_meV_per_atom": {"50 K": 41, "100 K": 36, "200 K": 16, "298 K": -15, "600 K": -149, "1000 K": -385}, "vibrational_entropy_J_per_K_mol_atoms": {"50 K": 4.9, "100 K": 12.9, "200 K": 25.4, "298 K": 34.0, "600 K": 50.3, "1000 K": 62.6}, "isochoric_heat_capacity_J_per_K_mol_atoms": {"50 K": 8.2, "100 K": 15.1, "200 K": 20.6, "298 K": 22.3, "600 K": 23.9, "1000 K": 24.5}, "isochoric_specific_heat_at_298_K_J_per_g_K": 0.295, "mean_on_site_force_constant_N_per_m": {"Ba": 85, "N": 201}, "rms_displacement_along_one_axis_at_298_K_Å": {"Ba": 0.106, "N": 0.124}, "rms_displacement_along_one_axis_at_0_K_Å": {"Ba": 0.04, "N": 0.071}, "rms_displacement_by_axis_at_298_K_Å": {"Ba": {"a": 0.101, "b": 0.108, "c": 0.109}, "N": {"a": 0.119, "b": 0.123, "c": 0.131}}}, "ground_state": {"method": "r²SCAN+rVV10", "program": "dft", "energy_above_hull_meV_per_atom": 22, "magnetic_order": "antiferromagnetic"}, "notes_on_the_results": {"notes": ["For the interpolation, each force constant is shared among its pair's periodic images, with weights that fall as the seventh power of their distance, and the shares are then adjusted to meet Born and Huang's conditions of rotational invariance and zero stress. That leaves the modes at the superlattice's own wavevectors as they were calculated.", "Calculated apart, the lowest mode is 31 cm⁻¹ at q = (1/5, 1/5, −1/5), where the interpolation gives 28.", "No Born charges could be had, so the LO–TO splitting is left out near Γ, and the top of each band of modes may be too low. So may the highest frequency, and any gap between the bands may be too wide or not be real.", "The zone's boundary is listed only where a wave doubles the cell. The softest mode there has 88% of its kinetic energy on Ba and 12% on N. N moves furthest.", "The forces are those of its calculated antiferromagnetic order at 0 K.", "The dispersion's lines are in the reciprocal axes of the conventional cell, and run from Γ up to the wave that doubles the primitive cell. A point with * is interpolated, which is least sure for the lowest branches, and can make a real mode imaginary, or an imaginary one real. On a superlattice under 10 Å across, a low mode with * can be off by half or more, as one was in our test of HfVGe. The moments make some equivalent directions unlike. Each line is only one of those, and its indices don't say which. Without the LO–TO splitting, its longitudinal modes may be too low at ζ = 0, and any interpolated point is less sure.", "The remaining notes are on the crystal's structure and ground state.", "Only estimates put some other structures of this formula higher, so one may still be lower. They rest partly on a stored DFT result in the DFT code's r²SCAN, shifted by a fit to the scale of the DFT code's r²SCAN+rVV10, and partly on a structure that a learned potential relaxed, and DFT didn't.", "Where a spin is spread over several atoms, as here, the gap in r²SCAN+rVV10 was typically about half of HSE06's in our tests."]}, "run_times": {"this_property": ["r²SCAN+rVV10 single point, 122 runs (spin-polarised): from 23 s (16 atoms, 192 k-points) to 3.4 min (80 atoms, 36 k-points) on 16 vCPUs (AMD EPYC), summing to 2.7 h.", "PBEsol single point (16 atoms, 3×3×3 k-mesh, spin-polarised): 10 s on 4 vCPUs (AMD EPYC).", "PBEsol single point (16 atoms, 120 k-points, spin-polarised): 19 s on 16 vCPUs (AMD EPYC).", "PBEsol relaxation (16 atoms, 4×4×4 k-mesh, spin-polarised, 6 steps): 14 s on 16 vCPUs (AMD EPYC).", "PBEsol single point with band energies, 3 runs (16 atoms, 120 k-points, spin-polarised): from 17 s (bands at 30 k-points) to 31 s (bands at 204 k-points) on 16 vCPUs (AMD EPYC), summing to 66 s.", "phonopy, phonon spectrum and thermal properties from given force constants (8 atoms): 2 s on 4 vCPUs (AMD EPYC).", "phonopy, phonon spectrum and thermal properties from given force constants (8 atoms): 2 s on 1 vCPU (Intel Xeon).", "phonopy, phonon density of states from given force constants (8 atoms): 1 s on 1 vCPU (Intel Xeon).", "phonopy, phonon dispersion from given force constants (8 atoms): 1 s on 1 vCPU (Intel Xeon).", "Together these used 43 vCPU-hours."]}}